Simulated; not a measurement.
{"formula": "Ba3LaInO6", "space_group": "R-3c", "property": "phonon spectrum", "method": {"name": "harmonic phonons by finite displacements in r²SCAN", "program": "The DFT code for the forces and phonopy 4.13 for the interpolation, with our own scripts for the force constants and sums", "known_error": "In our tests of r²SCAN on insulators without moments, the highest optical frequency at Γ, without any longitudinal shift, was typically 1.3% from the measured one (91 crystals) and the entropy at 298 K 1.2% (62), with nine in ten within about 6 and 4%, but one soft polar mode was 30% too low."}, "notes": ["The force constants are from frozen waves at 4 distinct wavevectors, on a superlattice that is at least 14 Å across.", "The LO–TO splitting is from Born charges and ε∞ found by perturbation theory with r²SCAN.", "The sums over the modes are given whether or not the crystal survives to each temperature, and leave out anharmonicity and thermal expansion.", "An instability between the calculated wavevectors could be missed, as could a weak one to a uniform strain.", "The Debye temperature is that of a Debye spectrum with the same mean frequency, and can lie far from the usual one, which rests on the sound waves.", "The dispersion's lines are in the reciprocal axes of the conventional cell, and run from Γ up to the wave that doubles the primitive cell. A point with * is interpolated, which is least sure for the lowest branches, and can make a real mode imaginary. At ζ = 0 the longitudinal modes have their shift for that direction.", "Wavevectors q are in the reciprocal axes of the conventional cell.", "The remaining notes are on the crystal's structure and ground state.", "The gap in r²SCAN is typically 20 to 30% too narrow, by our tests."], "structure": {"cell": {"a": 10.523, "c": 12.231}, "sites": [["Ba", "18e", 0.3638, 0, 0.25], ["La", "6a", 0, 0, 0.25], ["In", "6b", 0, 0, 0], ["O", "36f", 0.0207, 0.1761, 0.3883]], "relaxed_in": "r²SCAN", "starting_structure": "a guess, made by putting other elements into another crystal's structure, and relaxing or resizing it with learned potentials"}, "values": {"has_imaginary_modes": false, "highest_frequency_cm-1": 517, "optical_frequencies_at_gamma_cm-1": [69, 69, 78, 83, 83, 84, 89, 89, 89, 89, 91, 91, 106, 106, 109, 117, 120, 120, 133, 133, 144, 144, 146, 146, 152, 159, 179, 185, 193, 202, 214, 214, 223, 225, 225, 236, 236, 246, 246, 260, 278, 278, 304, 304, 315, 315, 324, 324, 328, 351, 351, 363, 363, 373, 400, 400, 404, 428, 428, 439, 477, 503, 513], "frequencies_at_zone_boundary_cm-1": {"q = (1/2, 0, 1/2)": [49, 49, 59, 59, 78, 78, 85, 85, 85, 85, 92, 92, 94, 94, 97, 97, 108, 108, 116, 116, 128, 128, 135, 135, 141, 141, 149, 149, 156, 156, 187, 187, 216, 216, 226, 226, 233, 233, 237, 237, 251, 251, 278, 278, 288, 288, 297, 297, 312, 312, 354, 354, 361, 361, 365, 365, 395, 395, 418, 418, 457, 457, 468, 468, 510, 510], "q = (0, 1/2, 1)": [59, 64, 65, 68, 69, 72, 75, 81, 82, 84, 86, 91, 92, 92, 103, 110, 110, 111, 122, 124, 128, 133, 134, 136, 137, 140, 141, 146, 148, 177, 185, 189, 194, 206, 207, 227, 230, 231, 244, 249, 254, 263, 264, 266, 274, 283, 295, 299, 311, 325, 326, 340, 350, 366, 367, 378, 404, 423, 425, 431, 447, 452, 459, 483, 494, 517], "q = (0, 0, 3/2)": [73, 73, 73, 73, 81, 81, 83, 83, 83, 83, 91, 91, 91, 91, 105, 105, 114, 114, 126, 126, 126, 126, 127, 127, 135, 135, 139, 139, 139, 139, 207, 207, 207, 207, 217, 217, 232, 232, 253, 253, 253, 253, 269, 269, 269, 269, 290, 290, 310, 310, 310, 310, 365, 365, 365, 365, 431, 431, 441, 441, 441, 441, 472, 472, 503, 503]}, "dispersion_cm-1": {"(ζ, 0, 0)": {"ζ = 0": [0, 0, 0, 69, 69, 78, 83, 83, 84, 89, 89, 89, 89, 91, 91, 106, 106, 109, 117, 120, 120, 133, 144, 144, 144, 146, 152, 159, 172, 179, 185, 193, 202, 214, 214, 223, 225, 236, 236, 243, 246, 250, 260, 278, 278, 304, 315, 315, 321, 324, 328, 351, 351, 363, 363, 373, 400, 400, 404, 408, 428, 439, 477, 497, 503, 513], "ζ = 3/4*": [58, 61, 62, 65, 75, 77, 78, 81, 83, 84, 87, 90, 94, 97, 100, 103, 111, 112, 116, 125, 126, 129, 130, 134, 136, 140, 142, 143, 150, 177, 189, 191, 197, 205, 211, 229, 230, 234, 242, 243, 255, 259, 263, 272, 273, 284, 285, 304, 311, 311, 333, 345, 356, 358, 373, 376, 413, 418, 421, 423, 449, 454, 470, 482, 491, 517], "ζ = 3/2": [59, 64, 65, 68, 69, 72, 75, 81, 82, 84, 86, 91, 92, 92, 103, 110, 110, 111, 122, 124, 128, 133, 134, 136, 137, 140, 141, 146, 148, 177, 185, 189, 194, 206, 207, 227, 230, 231, 244, 249, 254, 263, 264, 266, 274, 283, 295, 299, 311, 325, 326, 340, 350, 366, 367, 378, 404, 423, 425, 431, 447, 452, 459, 483, 494, 517]}, "(ζ, ζ, 0)": {"ζ = 0": [0, 0, 0, 69, 69, 78, 83, 83, 84, 89, 89, 89, 89, 91, 91, 106, 106, 109, 117, 120, 120, 133, 144, 144, 144, 146, 152, 159, 172, 179, 185, 193, 202, 214, 214, 223, 225, 236, 236, 243, 246, 250, 260, 278, 278, 304, 315, 315, 321, 324, 328, 351, 351, 363, 363, 373, 400, 400, 404, 408, 428, 439, 477, 497, 503, 513], "ζ = 1/3*": [46, 50, 66, 72, 72, 75, 77, 81, 81, 84, 91, 92, 92, 93, 98, 100, 108, 109, 118, 124, 128, 132, 134, 135, 140, 146, 148, 153, 158, 178, 186, 191, 194, 198, 210, 228, 230, 232, 240, 244, 250, 261, 262, 271, 286, 286, 290, 305, 310, 328, 328, 345, 352, 367, 371, 378, 399, 401, 419, 430, 438, 449, 477, 481, 496, 517], "ζ = 1/2": [59, 64, 65, 68, 69, 72, 75, 81, 82, 84, 86, 91, 92, 92, 103, 110, 110, 111, 122, 124, 128, 133, 134, 136, 137, 140, 141, 146, 148, 177, 185, 189, 194, 206, 207, 227, 230, 231, 244, 249, 254, 263, 264, 266, 274, 283, 295, 299, 311, 325, 326, 340, 350, 366, 367, 378, 404, 423, 425, 431, 447, 452, 459, 483, 494, 517]}, "(0, 0, ζ)": {"ζ = 0": [0, 0, 0, 69, 69, 78, 83, 83, 86, 89, 89, 89, 90, 91, 91, 106, 106, 109, 117, 120, 120, 133, 133, 144, 144, 146, 146, 153, 159, 179, 185, 193, 202, 214, 214, 225, 225, 236, 236, 246, 246, 254, 278, 278, 304, 304, 315, 315, 324, 324, 328, 351, 351, 363, 363, 373, 400, 400, 400, 428, 428, 439, 477, 500, 503, 513], "ζ = 3/4*": [46, 46, 72, 72, 75, 75, 78, 81, 81, 81, 88, 94, 95, 95, 103, 103, 104, 104, 122, 122, 130, 132, 133, 133, 137, 137, 139, 145, 145, 147, 199, 201, 201, 215, 220, 230, 230, 238, 238, 239, 254, 254, 266, 272, 272, 294, 294, 307, 307, 323, 323, 348, 348, 371, 376, 376, 405, 405, 418, 448, 448, 448, 463, 476, 502, 517], "ζ = 3/2": [73, 73, 73, 73, 81, 81, 83, 83, 83, 83, 91, 91, 91, 91, 105, 105, 114, 114, 126, 126, 126, 126, 127, 127, 135, 135, 139, 139, 139, 139, 207, 207, 207, 207, 217, 217, 232, 232, 253, 253, 253, 253, 269, 269, 269, 269, 290, 290, 310, 310, 310, 310, 365, 365, 365, 365, 431, 431, 441, 441, 441, 441, 472, 472, 503, 503]}}, "density_of_states": {"bin_width_cm-1": 40, "percent_of_modes": [1, 10, 18, 16, 4, 10, 9, 8, 5, 5, 5, 5, 4]}, "mean_frequency_cm-1": 225, "mean_frequency_by_element_cm-1": {"Ba": 101, "La": 141, "In": 171, "O": 310}, "debye_temperature_of_the_mean_frequency_K": 431, "widest_gap_cm-1": 0, "zero_point_energy_meV_per_atom": 41.8, "vibrational_free_energy_meV_per_atom": {"50 K": 41, "100 K": 38, "200 K": 22, "298 K": -4, "600 K": -123, "1000 K": -340}, "vibrational_entropy_J_per_K_mol_atoms": {"50 K": 3.0, "100 K": 9.5, "200 K": 20.8, "298 K": 29.2, "600 K": 45.5, "1000 K": 58.0}, "isochoric_heat_capacity_J_per_K_mol_atoms": {"50 K": 6.1, "100 K": 12.8, "200 K": 19.6, "298 K": 22.1, "600 K": 24.2, "1000 K": 24.7}, "isochoric_specific_heat_at_298_K_J_per_g_K": 0.319, "mean_on_site_force_constant_N_per_m": {"Ba": 96, "La": 214, "In": 248, "O": 102}, "rms_displacement_along_one_axis_at_298_K_Å": {"Ba": 0.087, "La": 0.077, "In": 0.072, "O": 0.1}, "rms_displacement_along_one_axis_at_0_K_Å": {"Ba": 0.037, "La": 0.034, "In": 0.033, "O": 0.064}, "rms_displacement_by_axis_at_298_K_Å": {"Ba": {"c": 0.089, "perpendicular to c": 0.086}, "La": {"c": 0.064, "perpendicular to c": 0.083}, "In": {"c": 0.062, "perpendicular to c": 0.076}, "O": {"c": 0.091, "perpendicular to c": 0.103}}}, "ground_state": {"method": "r²SCAN", "program": "dft", "energy_above_hull_meV_per_atom": 0, "magnetic_order": "none"}, "notes_on_the_results": {"notes": ["The optical frequencies at Γ are without the shift of the longitudinal modes, which takes none above the highest.", "The zone's boundary is listed only where a wave doubles the cell. The softest mode there has 54% of its kinetic energy on Ba, 25% on La, 11% on In and 10% on O, and moves the atoms mostly perpendicular to c. La moves furthest.", "The spectrum has no gap wider than 6 cm⁻¹."]}, "run_times": {"this_property": ["r²SCAN single point, 15 runs (22 atoms, 32 k-points): 17 to 35 s each on 4 vCPUs (AMD EPYC), summing to 8.1 min.", "r²SCAN single point, 42 runs (44 atoms, 16 k-points): 16 to 25 s each on 16 vCPUs (AMD EPYC), summing to 13 min.", "r²SCAN DFPT permittivity and Born charges with their ground state (22 atoms, 32 k-points, further k-points of its own for the field's response): 14 s on 16 vCPUs (AMD EPYC).", "phonopy, phonon spectrum and thermal properties from given force constants (22 atoms): 4 s on 4 vCPUs (AMD EPYC).", "phonopy, phonon density of states from given force constants (22 atoms): 2 s on 4 vCPUs (AMD EPYC).", "phonopy, phonon dispersion from given force constants (22 atoms): 2 s on 4 vCPUs (AMD EPYC).", "Together these used 4.2 vCPU-hours."]}}